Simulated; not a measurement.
{"property": "how strain changes a point defect's energies", "host": "monoclinic HfO2", "formula": "HfO2", "defect": "Sc on a site of Hf", "symbol": "Sc_Hf", "method": "Plane-wave PAW DFT, in a supercell of 144 sites with one k-point away from Γ, Gaussian smearing of 0.01 eV and no symmetry, at 0 K and without vibrations, dispersion or spin–orbit coupling. Each charge starts from its own lowest site, structure and spin, which a search of many sites, rebonded shapes and random moves had found in r²SCAN and HSE06, without strain and with an older build. HSE06 relaxed the atoms to 0.005 eV/Å without strain, and to 0.01 at each strain of the series. DD-r²SCAN and r²SCAN each moved the atoms again, without strain. Each method has its own lattice and elastic constants, and its cutoff's middle is 510 eV in HSE06, 570 eV in DD-r²SCAN and 570 eV in r²SCAN. DD-r²SCAN is a dielectric-dependent global hybrid on r²SCAN, whose 22.0% of exact exchange is the inverse of r²SCAN's optical permittivity. Each relaxed cell was searched for lower electronic states. A strained one starts from the unstrained structure and magnetic order, so another form may come lower under strain. Dipoles come from the stress less the perfect supercell's, averaged over the defect's own symmetry. Charged formation energies have Kumagai and Oba's correction, with r²SCAN's static permittivity and its slope in the strain. Their dipoles take the band edge's own slope, in place of the program's estimated offset.", "known_error": "Against measurements, and as a share of their mean size, HSE06 missed the volumes of 12 dopants in Si, Ge, GaAs and diamond by 20% on average, the pressure shifts of 16 levels in Si, Ge, GaAs and InP by 19%, and the traceless dipoles of 6 defects in Si and diamond by 26%, with every clear sign right. Most of those levels' shifts are largely the band's own. No other host was checked, and so no oxide or nitride.", "definitions": "Strain and stress are positive in tension. The conventional cell's a lies along x and its b in the plane of x and y, and tensors are listed as xx, yy, zz, yz, xz and xy. The elastic dipole is minus the formation energy's slope in the strain, with the atoms' chemical potentials fixed. The relaxation volume is that energy's slope in the pressure, where 1 Å³ is 6.24 meV/GPa. It's the crystal's change of volume at a fixed number of sites. An atom's listed neighbours are only its nearest, and may leave out bonds that are over about a tenth longer. A charged defect's values depend on where its electrons go, and have the Fermi level tied to the valence band's top unless they name the conduction band. Where a strain splits either edge, dipoles and slopes take its mean, while the series takes the highest valence state and the lowest conduction one. Under biaxial strain the crystal is a film on the named plane with a free face, and under uniaxial stress a bar along the named direction with free sides, both by linear elasticity. The values hold only for the printed form and its copies under the host's symmetry. Any form on an unlike site or along an unlike bond wasn't strained, though it can lie close in energy and have slopes of the other sign.", "notes": ["By the search it can also take the charge 0 and +1, at which it wasn't strained."], "host_crystal": {"space_group": "P2_1/c", "a_b_c_Å": {"HSE06": [5.127, 5.174, 5.302], "DD-r²SCAN": [5.102, 5.164, 5.274], "r²SCAN": [5.113, 5.182, 5.295]}, "β_in_HSE06_degrees": 99.6, "volume_per_atom_Å3": {"HSE06": 11.56, "DD-r²SCAN": 11.42, "r²SCAN": 11.53}, "bulk_modulus_GPa": {"HSE06": 209, "DD-r²SCAN": 202, "r²SCAN": 195}, "elastic_constants_in_HSE06_GPa": {"C11": 358, "C12": 180, "C13": 107, "C15": 45, "C22": 421, "C23": 174, "C25": -9, "C33": 305, "C35": 2, "C44": 97, "C46": -11, "C55": 101, "C66": 141}, "band_gap_eV": {"HSE06": 5.72, "DD-r²SCAN": 6.59, "r²SCAN": 4.59}, "gap_under_pressure_meV_per_GPa": {"HSE06": 0.4, "DD-r²SCAN": 7.8, "r²SCAN": 5.4}, "dipole_to_add_per_unit_charge_for_the_conduction_band_in_HSE06_eV": [0.9, 1.7, -2.1, 0.0, -2.7, 0.0]}, "states": [{"charge": -1, "net_spin_μB": 0, "structure_in_HSE06": {"point_group_within_0.1_Å": "1", "in_words": "One Sc has 7 O at 2.06 to 2.33 Å, and lies on a site of Hf, which in the perfect crystal has 7 neighbours at a mean 2.15 Å.", "nearest_atoms_Å": ["Sc 0.00 0.00 0.00", "O -1.16 1.52 0.76", "O -1.72 -1.09 -0.29", "O -0.73 0.68 -1.89", "O 0.69 -1.48 1.45", "O 1.62 1.14 -0.98", "O 1.15 -1.57 -1.20", "O 1.19 1.08 1.68"]}, "Bader_charges_and_volumes_in_HSE06": "Sc +2.18 e and 8.3 Å³; the perfect host's Hf +2.77 e and 9.8 Å³; the perfect host's O -1.39 e and 12.5 Å³", "elastic_dipole_eV": {"HSE06": [3.5, -1.0, -1.1, 0.0, -0.5, -0.2], "DD-r²SCAN": [4.0, -1.1, 0.0, 0.0, -0.6, -0.2], "r²SCAN": [3.7, -1.0, -0.4, 0.0, -0.5, -0.2]}, "relaxation_volume_Å3": {"HSE06": 0.6, "DD-r²SCAN": 1.4, "r²SCAN": 1.2}, "relaxation_volume_with_the_Fermi_level_at_the_conduction_band_Å3": {"HSE06": 0.6, "DD-r²SCAN": 0.2, "r²SCAN": 0.3}, "slopes_of_the_formation_energy": {"meV_per_%_of_biaxial_strain": {"(0 0 1)": {"HSE06": -36, "DD-r²SCAN": -31, "r²SCAN": -32}}, "meV_per_%_of_strain_under_uniaxial_stress": {"[1 0 0]": {"HSE06": -42, "DD-r²SCAN": -48, "r²SCAN": -44}}}}], "agreement_of_the_methods": "Each of the defect's volumes and slopes has 3 methods. Of the 3 that aren't close to zero, they agree on every sign, and their range is a median 12% of the largest size.", "series_in_HSE06": {"hydrostatic_pressure": {"volume_change_%": [-1.5, 0.0, 1.5], "pressure_GPa": [3.05, 0.0, -3.16], "band_gap_eV": [5.732, 5.718, 5.723], "charge_-1": {"change_in_formation_energy_meV": [20, 0, -5], "mean_distance_from_Sc_to_its_6_nearest_O_Å": [2.145, 2.155, 2.166]}}, "biaxial_strain_on_(0 0 1)": {"strain_%": [-2.0, -1.0, 0.0, 1.0, 2.0], "stress_GPa": [-8.91, -4.41, 0.0, 4.24, 8.28], "volume_change_per_unit_strain": 1.08, "band_gap_eV": [5.882, 5.782, 5.718, 5.67, 5.63], "rise_of_the_valence_top_beyond_its_mean_slope_meV": [-37, -8, 0, -7, -28], "charge_-1": {"change_in_formation_energy_meV": [96, 42, 0, -34, -62], "mean_distance_from_Sc_to_its_6_nearest_O_Å": [2.128, 2.141, 2.155, 2.169, 2.183]}}, "uniaxial_stress_along_[1 0 0]": {"strain_%": [-1.0, 0.0, 1.0], "stress_GPa": [-2.48, 0.0, 2.59], "volume_change_per_unit_strain": 0.49, "band_gap_eV": [5.737, 5.718, 5.7], "charge_-1": {"change_in_formation_energy_meV": [42, 0, -41], "mean_distance_from_Sc_to_its_6_nearest_O_Å": [2.152, 2.155, 2.158]}}}, "run_times": ["HSE06 relaxation and search for lower states of the perfect supercell, in the DFT code (144 atoms): 42 s on one H200.", "HSE06 relaxation and search for lower states, in the DFT code (144 atoms): 2,626 s on 16 vCPUs (Intel Xeon).", "HSE06 relaxations and searches for lower states under strain of the perfect supercell, in the DFT code, 2 runs (144 atoms): 76 to 92 s each on one H200.", "HSE06 relaxations and searches for lower states under strain of the perfect supercell, in the DFT code (144 atoms): 138 s on one H100.", "HSE06 relaxations and searches for lower states under strain, in the DFT code (144 atoms): 10,968 s on 16 vCPUs (AMD EPYC).", "DD-r²SCAN relaxation and search for lower states of the perfect supercell, in the DFT code (144 atoms): 56 s on one H200.", "DD-r²SCAN relaxation and search for lower states, in the DFT code (144 atoms): 3,527 s on 16 vCPUs (Intel Xeon).", "r²SCAN relaxation and search for lower states of the perfect supercell, in the DFT code (144 atoms): 178 s on 16 vCPUs (AMD EPYC).", "r²SCAN relaxation and search for lower states, in the DFT code (144 atoms): 368 s on 16 vCPUs (Intel Xeon)."]}